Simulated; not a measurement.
{"property": "how strain changes a point defect's energies", "host": "rhombohedral LaAlO3", "formula": "LaAlO3", "defect": "Ca on a site of La paired with Hf on a site of Al", "symbol": "Ca_La–Hf_Al", "method": "Plane-wave PAW DFT, in a supercell of 160 sites with one k-point away from Γ, Gaussian smearing of 0.01 eV and no symmetry, at 0 K and without vibrations, dispersion or spin–orbit coupling. Each charge starts from its own lowest site, structure and spin, which a search of many sites, rebonded shapes and random moves had found in r²SCAN and HSE06, without strain and with an older build. HSE06 relaxed the atoms to 0.005 eV/Å without strain, and to 0.01 at each strain of the series. DD-r²SCAN, r²SCAN and HSEsol each moved the atoms again, without strain. Each method has its own lattice and elastic constants, and its cutoff's middle is 510 eV in HSE06, 570 eV in DD-r²SCAN, 570 eV in r²SCAN and 570 eV in HSEsol. DD-r²SCAN is a dielectric-dependent global hybrid on r²SCAN, whose 22.6% of exact exchange is the inverse of r²SCAN's optical permittivity. Each relaxed cell was searched for lower electronic states, with an open shell's net spin held. A strained one starts from the unstrained structure and magnetic order, so another form may come lower under strain. Dipoles come from the stress less the perfect supercell's, averaged over the defect's own symmetry. Charged formation energies have Kumagai and Oba's correction, with r²SCAN's static permittivity and its slope in the strain. Their dipoles take the band edge's own slope, in place of the program's estimated offset.", "known_error": "Against measurements, and as a share of their mean size, HSE06 missed the volumes of 12 dopants in Si, Ge, GaAs and diamond by 20% on average, the pressure shifts of 16 levels in Si, Ge, GaAs and InP by 19%, and the traceless dipoles of 6 defects in Si and diamond by 26%, with every clear sign right. Most of those levels' shifts are largely the band's own. No other host was checked, and so no oxide or nitride.", "definitions": "Strain and stress are positive in tension. The conventional cell's a lies along x and its b in the plane of x and y, and tensors are listed as xx, yy, zz, yz, xz and xy. The elastic dipole is minus the formation energy's slope in the strain, with the atoms' chemical potentials fixed. The relaxation volume is that energy's slope in the pressure, where 1 Å³ is 6.24 meV/GPa. It's the crystal's change of volume at a fixed number of sites. An atom's listed neighbours are only its nearest, and may leave out bonds that are over about a tenth longer. A charged defect's values depend on where its electrons go, and have the Fermi level tied to the valence band's top unless they name the conduction band. Where a strain splits either edge, dipoles and slopes take its mean, while the series takes the highest valence state and the lowest conduction one. Under biaxial strain the crystal is a film on the named plane with a free face, and under uniaxial stress a bar along the named direction with free sides, both by linear elasticity. Slopes are for the printed orientation under each equivalent plane or direction. The series takes at each sign the one that lowers the energy most, as if the defect could turn. Each charge is oriented and turned by itself, so the difference of two charges' printed slopes needn't be a level's. The values hold only for the printed form and its copies under the host's symmetry. Any form on an unlike site or along an unlike bond wasn't strained, though it can lie close in energy and have slopes of the other sign.", "notes": ["This host's stress is far from linear in a strain of 1%, so its elastic constants, and the volumes and slopes that rest on them, are rough.", "All the methods share a supercell and k-point that needn't have the host's symmetry. Where an unpaired electron has nearly equal orbitals to choose from, that can pick one or turn the dipole.", "r²SCAN has no value for the charge +1, since a carrier spread over the supercell.", "The series has no value for the charge +1 at a biaxial strain of -2% and a biaxial strain of -1%, since the whole supercell distorted, so the strained host may not be stable around it.", "In HSE06 even the far atoms around the charge 0 moved by a mean 0.11 Å, so its dipole probably depends on the supercell.", "The series has no value for the charge 0 at a biaxial strain of -2%, a biaxial strain of +1%, a biaxial strain of +2% and a uniaxial strain of +1%, since the whole supercell distorted, so the strained host may not be stable around it."], "host_crystal": {"space_group": "R-3c", "a_b_c_Å": {"HSE06": [5.359, 5.359, 13.07], "DD-r²SCAN": [5.341, 5.341, 13.046], "r²SCAN": [5.369, 5.369, 13.111], "HSEsol": [5.32, 5.32, 12.979]}, "volume_per_atom_Å3": {"HSE06": 10.83, "DD-r²SCAN": 10.74, "r²SCAN": 10.91, "HSEsol": 10.6}, "bulk_modulus_GPa": {"HSE06": 200, "DD-r²SCAN": 211, "r²SCAN": 200, "HSEsol": 211}, "elastic_constants_in_HSE06_GPa": {"C11": 333, "C12": 166, "C13": 95, "C14": 47, "C24": -47, "C33": 425, "C44": 115, "C56": 47, "C66": 83}, "band_gap_eV": {"HSE06": 5.46, "DD-r²SCAN": 6.22, "r²SCAN": 4.39, "HSEsol": 5.35}, "gap_under_pressure_meV_per_GPa": {"HSE06": -9.1, "DD-r²SCAN": -8.3, "r²SCAN": -5.9, "HSEsol": -11.1}, "dipole_to_add_per_unit_charge_for_the_conduction_band_in_HSE06_eV": [-3.9, -3.9, 2.6, 0.0, 0.0, 0.0]}, "states": [{"charge": 1, "net_spin_μB": 1, "structure_in_HSE06": {"point_group_within_0.04_Å": "1", "in_words": "One Hf has 6 O at 2.00 to 2.04 Å, and lies on a site of Al, which in the perfect crystal has 6 neighbours at a mean 1.90 Å. One Ca has 11 O at 2.36 to 2.81 Å, 3 Al at 3.12 to 3.25 Å and 1 Hf at 3.37 Å, and lies 0.18 Å from a site of La, which in the perfect crystal has 12 neighbours at a mean 2.68 Å. The largest moments, in μB, are 0.40 on O and 0.38 on O.", "nearest_atoms_Å": ["Hf -0.05 1.60 -0.52", "Ca 0.04 -1.60 0.52", "O 1.20 0.58 0.66", "O -0.30 0.00 -1.69", "O -1.64 1.13 0.61", "O 1.52 2.20 -1.67", "O 0.22 3.29 0.58", "O -1.30 2.66 -1.72", "O 1.22 -3.65 0.55", "O -2.47 -1.41 0.59", "O 1.40 -2.09 -1.65", "O -1.30 -0.62 2.59", "O -0.18 -3.03 2.77", "O -1.31 -2.45 -1.67", "O -1.47 -3.91 0.57", "O 2.85 -1.48 0.56", "O 1.46 -0.87 2.82", "Al 2.63 -3.01 -0.53", "Al -0.04 -4.53 1.63", "Al -0.06 -1.50 -2.73"]}, "Bader_charges_and_volumes_in_HSE06": "Hf +2.66 e and 8.9 Å³; Ca +1.64 e and 11.5 Å³; the perfect host's Al +2.59 e and 3.1 Å³; the perfect host's La +2.19 e and 16.3 Å³; the perfect host's O -1.59 e and 11.6 Å³", "elastic_dipole_eV": {"HSE06": [17.9, 19.6, 14.8, -0.7, -2.4, -3.0], "DD-r²SCAN": [17.9, 20.5, 16.7, 0.7, -2.2, -2.1], "HSEsol": [18.4, 20.4, 15.3, -0.5, -2.4, -3.1]}, "relaxation_volume_Å3": {"HSE06": 14.0, "DD-r²SCAN": 14.0, "HSEsol": 13.8}, "relaxation_volume_with_the_Fermi_level_at_the_conduction_band_Å3": {"HSE06": 12.5, "DD-r²SCAN": 12.6, "HSEsol": 12.0}, "slopes_of_the_formation_energy": {"meV_per_%_of_biaxial_strain": {"(0 0 1)": {"HSE06": -308, "DD-r²SCAN": -310, "HSEsol": -317}}, "meV_per_%_of_strain_under_uniaxial_stress": {"[1 0 0]": {"HSE06": -59, "DD-r²SCAN": -49, "HSEsol": -46}, "[1 1 0]": {"HSE06": -45, "DD-r²SCAN": -68, "HSEsol": -37}, "[0 1 0]": {"HSE06": -100, "DD-r²SCAN": -101, "HSEsol": -92}}}}, {"charge": 0, "net_spin_μB": 0, "structure_in_HSE06": {"point_group_within_0.1_Å": "1", "in_words": "One Hf has 6 O at 2.00 to 2.04 Å, and lies on a site of Al, which in the perfect crystal has 6 neighbours at a mean 1.90 Å. One Ca has 10 O at 2.42 to 2.90 Å, 4 Al at 3.10 to 3.24 Å and 1 Hf at 3.39 Å, and lies 0.16 Å from a site of La, which in the perfect crystal has 12 neighbours at a mean 2.68 Å. The host's other largest moves are O by 0.39 Å, O by 0.38 Å, O by 0.34 Å and O by 0.34 Å.", "nearest_atoms_Å": ["Hf 0.01 1.59 -0.57", "Ca -0.01 -1.59 0.57", "O -0.02 -0.19 -1.46", "O 1.34 0.96 0.77", "O -1.53 1.09 0.61", "O 1.52 2.20 -1.78", "O -1.29 2.35 -1.93", "O 0.03 3.43 0.32", "O 1.28 -3.63 0.52", "O -1.25 -0.72 2.55", "O -1.40 -3.73 0.62", "O -2.66 -1.34 0.34", "O 1.46 -0.85 2.71", "O -0.01 -3.11 2.83", "O 2.71 -1.34 0.35", "O -1.29 -2.46 -1.77", "Al 0.01 -4.53 1.58", "Al 0.01 -1.46 3.75", "Al -2.66 -3.00 -0.58", "Al 2.67 -3.00 -0.58"]}, "Bader_charges_and_volumes_in_HSE06": "Hf +2.66 e and 8.9 Å³; Ca +1.64 e and 11.6 Å³", "elastic_dipole_eV": {"HSE06": [7.0, 12.1, 30.4, -3.4, -3.0, -6.3], "DD-r²SCAN": [10.9, 13.2, 27.8, -3.3, -2.8, -3.5], "r²SCAN": [9.2, 11.9, 26.6, -3.3, -2.5, -3.9], "HSEsol": [8.6, 11.1, 31.7, -6.0, -1.2, -2.0]}, "relaxation_volume_Å3": {"HSE06": 13.0, "DD-r²SCAN": 12.9, "r²SCAN": 12.5, "HSEsol": 12.7}, "slopes_of_the_formation_energy": {"meV_per_%_of_biaxial_strain": {"(0 0 1)": {"HSE06": -55, "DD-r²SCAN": -119, "r²SCAN": -93, "HSEsol": -51}}, "meV_per_%_of_strain_under_uniaxial_stress": {"[1 0 0]": {"HSE06": 6, "DD-r²SCAN": -30, "r²SCAN": -21, "HSEsol": -34}, "[1 1 0]": {"HSE06": 47, "DD-r²SCAN": 5, "r²SCAN": 18, "HSEsol": 23}, "[0 1 0]": {"HSE06": -89, "DD-r²SCAN": -59, "r²SCAN": -60, "HSEsol": -17}}}}], "levels": [{"transition": "(+1/0)", "above_the_valence_band_eV": {"HSE06": 0.21, "DD-r²SCAN": 0.59, "HSEsol": 0.16}, "growth_of_its_distance_from_the_valence_band_meV_per_GPa": {"HSE06": -6, "DD-r²SCAN": -7, "HSEsol": -7}, "growth_of_its_distance_from_the_conduction_band_meV_per_GPa": {"HSE06": -3, "DD-r²SCAN": -2, "HSEsol": -4}}], "agreement_of_the_methods": "Each of the defect's volumes and slopes has 3 to 4 methods. Of the 13 that aren't close to zero, they differ on the sign of 1 (the uniaxial slope for the charge 0 on [1 0 0]), and their range is a median 22% of the largest size. They agree on the order of the charges' volumes.", "series_in_HSE06": {"hydrostatic_pressure": {"volume_change_%": [-1.5, 0.0, 1.5], "pressure_GPa": [3.1, 0.0, -2.89], "band_gap_eV": [5.426, 5.456, 5.486], "charge_+1": {"change_in_formation_energy_meV": [267, 0, -256], "the_same_at_the_conduction_band_meV": [237, 0, -227], "mean_distance_from_Hf_to_its_6_nearest_O_Å": [2.008, 2.017, 2.027], "mean_distance_from_Ca_to_its_4_nearest_O_Å": [2.483, 2.489, 2.494]}, "charge_0": {"change_in_formation_energy_meV": [248, 0, -237], "mean_distance_from_Hf_to_its_6_nearest_O_Å": [2.007, 2.017, 2.026], "mean_distance_from_Ca_to_its_6_nearest_O_Å": [2.542, 2.551, 2.563]}, "(+1/0)_above_the_valence_band_eV": [0.192, 0.211, 0.231]}, "biaxial_strain_on_(0 0 1)": {"strain_%": [-2.0, -1.0, 0.0, 1.0, 2.0], "stress_GPa": [-9.81, -4.72, 0.0, 4.4, 8.5], "volume_change_per_unit_strain": 1.55, "band_gap_eV": [5.244, 5.36, 5.456, 5.516, 5.526], "rise_of_the_valence_top_beyond_its_mean_slope_meV": [13, 3, 0, 23, 87], "charge_+1": {"change_in_formation_energy_meV": [null, null, 0, -282, -515], "the_same_at_the_conduction_band_meV": [null, null, 0, -222, -446], "mean_distance_from_Hf_to_its_6_nearest_O_Å": [null, null, 2.017, 2.028, 2.038], "mean_distance_from_Ca_to_its_4_nearest_O_Å": [null, null, 2.489, 2.488, 2.497]}, "charge_0": {"change_in_formation_energy_meV": [null, 49, 0, null, null], "mean_distance_from_Hf_to_its_6_nearest_O_Å": [null, 2.008, 2.017, null, null], "mean_distance_from_Ca_to_its_6_nearest_O_Å": [null, 2.526, 2.551, null, null]}, "(+1/0)_above_the_valence_band_eV": [null, null, 0.211, null, null]}, "uniaxial_stress_along_[1 0 0]_unless_another_is_named": {"strain_%": [-1.0, 0.0, 1.0], "stress_GPa": [-2.82, 0.0, 3.0], "volume_change_per_unit_strain": 0.34, "band_gap_eV": [4.99, 5.456, 5.163], "rise_of_the_valence_top_beyond_its_mean_slope_meV": [78, 0, 32], "charge_+1": {"direction": ["[1 1 0]", null, "[0 1 0]"], "change_in_formation_energy_meV": [133, 0, -52], "the_same_at_the_conduction_band_meV": [-333, 0, -345], "mean_distance_from_Hf_to_its_6_nearest_O_Å": [2.015, 2.017, 2.02], "mean_distance_from_Ca_to_its_4_nearest_O_Å": [2.561, 2.489, 2.535]}, "charge_0": {"direction": ["[1 1 0]", null, null], "change_in_formation_energy_meV": [8, 0, null], "mean_distance_from_Hf_to_its_6_nearest_O_Å": [2.014, 2.017, null], "mean_distance_from_Ca_to_its_6_nearest_O_Å": [2.542, 2.551, null]}, "(+1/0)_above_the_valence_band_eV": [0.087, 0.211, null]}}, "run_times": ["HSE06 relaxation and search for lower states of the perfect supercell, in the DFT code (160 atoms): 37 s on one H200.", "HSE06 relaxation and search for lower states, in the DFT code, 3 runs (160 atoms): 32 to 56 s each on one H100.", "HSE06 relaxations and searches for lower states under strain of the perfect supercell, in the DFT code, 4 runs (160 atoms): 50 to 96 s each on one H200.", "HSE06 relaxations and searches for lower states under strain, in the DFT code, 2 runs (160 atoms): 228 to 299 s each on one H100.", "DD-r²SCAN relaxation and search for lower states of the perfect supercell, in the DFT code (160 atoms): 49 s on one H200.", "DD-r²SCAN relaxation and search for lower states, in the DFT code, 2 runs (160 atoms): 59 to 87 s each on one H100.", "r²SCAN relaxation and search for lower states of the perfect supercell, in the DFT code (160 atoms): 339 s on 8 vCPUs (AMD EPYC).", "r²SCAN relaxation and search for lower states, in the DFT code, 2 runs (160 atoms): 442 to 648 s each on 8 vCPUs (AMD EPYC 9755).", "HSEsol relaxation and search for lower states of the perfect supercell, in the DFT code (160 atoms): 37 s on one H200.", "HSEsol relaxation and search for lower states, in the DFT code, 2 runs (160 atoms): 47 to 58 s each on one H100."]}